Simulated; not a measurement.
{"material": "I4/mmm HfH₂(101) on P-3m1 CaMg₂As₂(0001)", "family": "metals on semiconductors and insulators", "design": {"substrate": "CaMg2As2", "film": "HfH2", "fit": 1}, "method": "One abrupt interface between two stoichiometric slabs in vacuum, at 0 K, with the film strained to the substrate. Indices are on the axes of each space group's standard setting. Each crystal was relaxed beforehand in r²SCAN+rVV10 in VASP. The learned potential PET-MAD ranked its faces and endings, and with D3 chose the arrangement, and but for magnetic metals and some other magnets set the film's thinning and inner displacements and each slab's far face, which DFT holds as they are. r²SCAN+rVV10 in our DFT code (PAW, 480 eV, dipole correction) relaxed up to 6 Å on each side of the interface, and the same atoms of each slab alone, for up to three pairs of endings. The values are those of the pair with the highest work of separation less the cost of its two cuts, which is the potential's less what the bare slabs gain in DFT. Band edges are those of the unstrained bulk crystals in HSE06, plus any spin–orbit shift from r²SCAN in VASP, lined up by the atoms' potentials in each slab's middle, and followed to the interface along any field there.", "check_against_measurements": {"summary": "The barriers were compared with published measurements on 249 pairs, whatever face was measured and with a pair's two barriers related by its measured gap, and were 0.45 eV off for electrons and 0.53 for holes (root mean square), with the largest misses on wide gaps. Their differences between two substrates under one metal beat predicting none, though for electrons only narrowly without the gaps of over 5 eV, but those between two metals on one substrate didn't: they were 0.44 eV off against 0.38, though 70% of those measured at 0.2 eV or more had the right sign. The works were compared with those of 62 pairs, mostly from liquid drops on ceramics or glass and then raised by 28% (the median by which the solid metals' calculated surface energies exceed their liquids' measured surface tensions), and were 0.76 J/m² too high on average, most of all on nitrides, SiC and diamond, and their differences were worse than predicting none (1.04 against 0.54 J/m²). The dipole is unchecked. Where two metals' barriers were calculated to differ by 0.65 eV or more, the measured difference was typically a third of that, so a ranking of metals is the calculation's, and may not hold in real contacts. The 25 electron barriers that were calculated at 0.6 eV or less, with 1.5 eV or more for holes, were 0.5 eV too low on average. About a fifth of the library was added after this comparison: most of its magnets, ordered alloys and semimetals, every crystal of over 24 atoms, and those with Pr, Nd or a noble gas. Eleven electron barriers with those metals, seven of them Cr's, were then 0.77 eV off, or 0.43 without Cr on BN, which was 2.2 eV too low. Three more were stopped unfinished.", "properties": {"electron barrier": {"bar": "missed, with an error in a change of substrate of 0.63 eV, against a bar of 0.40 and 1.31 for predicting no change", "least_change_taken_as_resolved": "0.65 eV"}, "hole barrier": {"bar": "missed, with an error in a change of substrate of 0.80 eV, against a bar of 0.40 and 1.71 for predicting no change", "least_change_taken_as_resolved": "0.8 eV"}}, "failed": {"a barrier's change between two metals on one substrate": "an error of 0.44 eV, against a bar of 0.40 and 0.38 for predicting no change", "work of separation": "an error in a change of 1.04 J/m², against a bar of 0.45 and 0.54 for predicting no change"}}, "known_limit": "Against measurements of liquid metals on crystals with a gap, this method's works of separation did worse than predicting no change. They are those of ideal, clean faces, and can be many times the measured ones, above all on diamond, SiC and nitrides.", "warnings": ["Nothing tests how far the two crystals would react in time, or whether this interface could be grown. Other faces, endings or oxygen contents can give very different values."], "substrate": {"formula": "CaMg2As2", "space_group": "P-3m1", "lattice_lengths_A": [4.335, 4.335, 7.099], "face": "(0001)", "cells_in_the_ending": 1, "outer_planes_before_relaxing": "Mg, As at 0.8 Å, Ca at 2.6 Å", "on_the_relaxed_bare_face": "each element's outermost atom lies at a depth of 0.0 Å for Mg, 0.6 Å for As and 2.5 Å for Ca", "hse06_gap_eV": 1.84, "r2scan_rvv10_gap_without_spin_orbit_coupling_eV": 1.64, "spin_orbit_coupling_included": true, "bare_ionisation_energy_eV": 3.96, "bare_electron_affinity_eV": 2.12}, "film": {"formula": "HfH2", "space_group": "I4/mmm", "lattice_lengths_A": [3.45, 3.45, 4.309], "face": "(101)", "cells_in_the_ending": 1, "outer_planes_before_relaxing": "H, Hf at 0.7 Å, H at 1.3 Å, H at 2.7 Å", "on_the_relaxed_bare_face": "each element's outermost atom lies at a depth of 0.0 Å for H and 0.8 Å for Hf", "note": "The lattice lengths are the unstrained crystal's, and the bare levels the strained film's.", "bare_work_function_eV": 3.81}, "fit": "12 cells of HfH₂(101) on 7 of CaMg₂As₂(0001), with [1-3-1] along [5-4-10], in 113.9 Å² and 249 atoms; the film is strained by +3.9% and −4.0% in the plane and +0.2% along its normal", "values": {"electron_barrier_eV": 0.51, "hole_barrier_eV": 1.33, "work_of_separation_J_per_m2": 1.03, "shortest_distance_across_A": 2.16, "interface_dipole_eV": 1.17}, "standard_errors": {}, "definitions": {"electron_barrier_eV": "The substrate's conduction edge less the Fermi level.", "hole_barrier_eV": "The Fermi level less the substrate's valence edge.", "work_of_separation_J_per_m2": "The energy to part the interface into two relaxed slabs, with the film still strained.", "shortest_distance_across_A": "The shortest distance between an atom of the substrate and one of the film.", "interface_dipole_eV": "How far joining raises the film's levels against the substrate's, from where a common vacuum level puts them."}, "search": ["the learned potential PET-MAD, with D3's dispersion, relaxed 32 placings, and has a work of separation of 1.12 J/m² for this one", "CaMg₂As₂ ends, before relaxing and in one cell of its face, in Mg, As at 0.8 Å, Ca at 2.6 Å", "HfH₂ ends, before relaxing and in one cell of its face, in H, Hf at 0.7 Å, H at 1.3 Å, H at 2.7 Å"], "other_endings": [], "bonding": "shortest distance across 2.16 Å (H–Mg, the film's atom first); contacts within 1.17 times their covalent radii and 0.7 Å of both atoms' shortest: Hf–Mg 5.3 per nm² at 2.95–3.10 Å, Hf–As 7.9 per nm² at 3.15–3.39 Å", "structure": {"cell_A": [[-2.168, 11.264, 0.0], [-8.671, -7.509, 0.0], [0.0, 0.0, 44.8]], "symbols": "Mg As Ca As Mg Mg As Ca As Mg Mg As Ca As Mg Mg As Ca As Mg Mg As Ca As Mg Mg As Ca As Mg Mg As Ca As Mg Mg As Ca As Mg Mg As Ca As Mg Mg As Ca As Mg Mg As Ca As Mg Mg As Ca As Mg Mg As Ca As Mg Mg As Ca As Mg Mg As Ca As Mg Mg As Ca As Mg Mg As Ca As Mg Mg As Ca As Mg Mg As Ca As Mg Mg As Ca As Mg Mg As Ca As Mg H Hf H H Hf H H Hf H H Hf H H Hf H H Hf H H Hf H H Hf H H Hf H H Hf H H Hf H H Hf H H Hf H H Hf H H Hf H H Hf H H Hf H H Hf H H Hf H H Hf H H Hf H H Hf H H Hf H H Hf H H Hf H H Hf H H Hf H H Hf H H Hf H H Hf H H Hf H H Hf H H Hf H H Hf H H Hf H H Hf H H Hf H H Hf H H Hf H H Hf H H Hf H H Hf H H Hf H H Hf H H Hf H H Hf H H Hf H H Hf H", "substrate_atoms": 105, "positions_from_the_learned_potential_A": [[-4.34, -2.5, 7.09], [-6.5, -1.25, 7.71], [-6.5, -3.75, 9.54], [-4.34, -2.5, 11.29], [-6.5, -1.25, 12.11], [-4.34, -2.5, 14.01], [-6.5, -1.25, 14.83], [-6.5, -3.75, 16.61], [-4.34, -2.5, 18.39], [-6.5, -1.25, 19.21], [-4.34, -2.5, 21.11], [-6.53, -1.26, 21.97], [-6.48, -3.8, 23.68], [-4.26, -2.5, 25.28], [-6.36, -1.35, 26.16], [-6.51, 1.26, 7.09], [-8.67, 2.51, 7.71], [-8.67, 0.0, 9.54], [-6.5, 1.25, 11.29], [-8.67, 2.5, 12.11], [-6.5, 1.25, 14.01], [-8.67, 2.5, 14.83], [-8.67, -0.0, 16.61], [-6.5, 1.25, 18.39], [-8.67, 2.5, 19.21], [-6.5, 1.25, 21.11], [-8.66, 2.51, 21.95], [-8.66, 0.04, 23.68], [-6.62, 1.19, 25.6], [-8.87, 2.6, 26.16], [-2.17, 1.26, 7.09], [-4.34, 2.51, 7.71], [-4.33, 0.0, 9.54], [-2.17, 1.25, 11.29], [-4.34, 2.5, 12.11], [-2.17, 1.25, 14.01], [-4.34, 2.5, 14.83], [-4.34, -0.0, 16.61], [-2.17, 1.25, 18.39], [-4.34, 2.5, 19.21], [-2.17, 1.25, 21.11], [-4.35, 2.51, 21.96], [-4.36, -0.02, 23.59], [-2.21, 1.18, 25.29], [-4.34, 2.28, 26.15], [-4.34, 5.01, 7.09], [-6.5, 6.26, 7.71], [-6.5, 3.76, 9.54], [-4.34, 5.01, 11.29], [-6.5, 6.26, 12.11], [-4.34, 5.01, 14.01], [-6.5, 6.26, 14.83], [-6.5, 3.75, 16.61], [-4.34, 5.01, 18.39], [-6.5, 6.26, 19.21], [-4.34, 5.01, 21.11], [-6.51, 6.24, 21.95], [-6.51, 3.75, 23.74], [-4.24, 4.93, 25.59], [-6.32, 6.38, 26.15], [-8.67, 5.01, 7.09], [-8.67, -5.0, 7.71], [-8.67, -7.5, 9.54], [-8.67, 5.01, 11.29], [-8.67, -5.01, 12.11], [-8.67, 5.01, 14.01], [-8.67, -5.01, 14.83], [0.0, 0.0, 16.61], [-8.67, 5.01, 18.39], [-8.67, -5.01, 19.21], [-8.67, 5.01, 21.11], [-8.67, -4.98, 21.97], [-0.01, 0.03, 23.59], [-8.64, 5.12, 25.59], [-8.81, -5.11, 26.17], [-8.67, -2.5, 7.09], [-2.17, 6.26, 7.71], [-2.16, 3.76, 9.54], [-8.67, -2.5, 11.29], [-2.17, 6.26, 12.11], [-8.67, -2.5, 14.01], [-2.17, 6.26, 14.83], [-2.17, 3.75, 16.61], [-8.67, -2.5, 18.39], [-2.17, 6.26, 19.21], [-8.67, -2.5, 21.11], [-2.15, 6.24, 21.96], [-2.21, 3.75, 23.69], [-8.68, -2.51, 26.13], [-2.18, 6.44, 26.17], [-2.17, 8.77, 7.09], [-2.17, -1.25, 7.71], [-4.33, 7.51, 9.54], [-2.17, 8.76, 11.29], [-2.17, -1.25, 12.11], [-2.17, 8.76, 14.01], [-2.17, -1.25, 14.83], [-4.34, 7.51, 16.61], [-2.17, 8.76, 18.39], [-2.17, -1.25, 19.21], [-2.17, 8.76, 21.11], [-2.17, -1.25, 21.9], [-4.31, 7.5, 23.58], [-2.22, 8.83, 25.28], [-2.18, -1.25, 26.03], [-1.43, 1.99, 37.71], [-8.29, -6.15, 36.92], [-3.22, 2.61, 36.23], [-8.14, -6.19, 34.9], [-3.07, 2.56, 34.15], [-1.24, 1.93, 33.49], [-2.97, 2.55, 32.13], [-1.19, 1.88, 31.42], [-8.05, -6.27, 30.74], [-1.05, 1.86, 29.38], [-1.41, 3.78, 28.72], [-2.95, 2.65, 28.02], [-10.1, 3.24, 37.71], [-8.29, 2.61, 36.92], [-1.05, 0.11, 36.23], [-8.14, 2.57, 34.9], [-0.9, 0.06, 34.15], [-9.91, 3.19, 33.49], [-0.84, 0.01, 32.11], [-9.88, 3.11, 31.44], [-8.03, 2.51, 30.87], [-9.79, 2.93, 29.41], [-7.9, -6.46, 28.7], [-0.65, -0.1, 27.83], [-2.51, -1.14, 37.71], [-2.87, 9.5, 36.92], [-4.3, -0.52, 36.23], [-2.72, 9.46, 34.9], [-4.15, -0.56, 34.15], [-2.33, -1.2, 33.49], [-4.03, -0.62, 32.1], [-2.25, -1.23, 31.31], [-2.61, 9.38, 30.61], [-2.21, -1.25, 29.21], [-2.44, 0.7, 28.42], [-3.96, -0.51, 27.81], [-2.51, 7.62, 37.71], [-9.38, -0.51, 36.92], [-4.3, 8.24, 36.23], [-9.23, -0.56, 34.9], [-4.15, 8.2, 34.15], [-2.33, 7.57, 33.49], [-4.06, 8.2, 32.1], [-2.25, 7.56, 31.41], [-9.1, -0.61, 30.76], [-2.24, 7.45, 29.37], [-2.53, 9.23, 28.42], [-4.12, 8.09, 27.82], [-9.02, -2.39, 37.71], [-7.21, -3.02, 36.92], [-2.14, 5.74, 36.23], [-7.06, -3.06, 34.9], [-1.98, 5.69, 34.15], [-8.83, -2.45, 33.49], [-1.88, 5.7, 32.13], [-8.75, -2.48, 31.48], [-6.95, -3.11, 30.75], [-8.69, -2.51, 29.46], [-9.05, -0.7, 28.72], [-1.98, 5.68, 28.15], [-5.76, -1.76, 37.71], [-3.96, -2.39, 36.92], [-7.56, -1.14, 36.23], [-3.81, -2.43, 34.9], [-7.4, -1.19, 34.15], [-5.58, -1.82, 33.49], [-7.29, -1.26, 32.13], [-5.48, -1.86, 31.41], [-3.7, -2.46, 30.6], [-5.47, -1.82, 29.37], [-5.67, 0.14, 28.68], [-7.12, -1.16, 28.15], [-5.76, 7.0, 37.71], [-3.96, 6.37, 36.92], [-5.39, -3.64, 36.23], [-3.81, 6.33, 34.9], [-5.23, -3.69, 34.15], [-5.58, 6.94, 33.49], [-5.17, -3.73, 32.13], [-5.51, 6.97, 31.44], [-3.71, 6.32, 30.73], [-5.6, 6.98, 29.4], [-3.77, -2.45, 28.41], [-5.19, -3.88, 28.01], [-3.6, 4.49, 37.71], [-1.79, 3.87, 36.92], [-5.39, 5.12, 36.23], [-1.64, 3.82, 34.9], [-5.23, 5.07, 34.15], [-3.41, 4.44, 33.49], [-5.15, 5.08, 32.14], [-3.32, 4.45, 31.49], [-1.52, 3.78, 30.76], [-3.21, 4.51, 29.45], [-3.83, 6.28, 28.67], [-5.3, 5.02, 28.24], [-6.85, -4.89, 37.71], [-7.21, 5.74, 36.92], [-8.64, -4.27, 36.23], [-7.06, 5.7, 34.9], [-8.48, -4.32, 34.15], [-6.66, -4.95, 33.49], [-8.44, -4.36, 32.13], [-6.64, -4.99, 31.48], [-6.95, 5.67, 30.86], [-6.67, -5.03, 29.45], [-6.94, -3.11, 28.71], [-8.31, -4.57, 28.15], [-6.85, 3.87, 37.71], [-5.04, 3.24, 36.92], [-8.64, 4.49, 36.23], [-4.89, 3.2, 34.9], [-8.48, 4.44, 34.15], [-6.66, 3.81, 33.49], [-8.44, 4.39, 32.15], [-6.59, 3.78, 31.54], [-4.76, 3.16, 30.87], [-6.52, 3.75, 29.56], [-7.06, 5.59, 28.9], [-8.24, 4.15, 28.27], [-4.68, 1.36, 37.71], [-2.87, 0.74, 36.92], [-6.47, 1.99, 36.23], [-2.72, 0.69, 34.9], [-6.32, 1.94, 34.15], [-4.49, 1.31, 33.49], [-6.2, 1.89, 32.15], [-4.36, 1.25, 31.45], [-2.57, 0.65, 30.61], [-4.2, 1.33, 29.4], [-4.64, 3.29, 28.91], [-6.01, 2.05, 28.26], [-7.93, 0.74, 37.71], [-6.12, 0.11, 36.92], [-9.72, 1.36, 36.23], [-5.97, 0.07, 34.9], [-9.57, 1.31, 34.15], [-7.74, 0.68, 33.49], [-9.47, 1.25, 32.13], [-7.64, 0.61, 31.49], [-5.81, 0.01, 30.73], [-7.53, 0.49, 29.46], [-7.85, 2.35, 28.91], [-9.25, 1.2, 28.02]], "relaxed_positions_A": [[-4.34, -2.5, 7.09], [-6.5, -1.25, 7.71], [-6.5, -3.75, 9.54], [-4.34, -2.5, 11.29], [-6.5, -1.25, 12.11], [-4.34, -2.5, 14.01], [-6.5, -1.25, 14.83], [-6.5, -3.75, 16.61], [-4.34, -2.5, 18.39], [-6.5, -1.25, 19.21], [-4.34, -2.5, 21.11], [-6.52, -1.26, 21.94], [-6.49, -3.78, 23.72], [-4.23, -2.53, 25.27], [-6.31, -1.39, 26.22], [-6.51, 1.26, 7.09], [-8.67, 2.51, 7.71], [-8.67, 0.0, 9.54], [-6.5, 1.25, 11.29], [-8.67, 2.5, 12.11], [-6.5, 1.25, 14.01], [-8.67, 2.5, 14.83], [-8.67, 0.0, 16.61], [-6.5, 1.25, 18.39], [-8.67, 2.5, 19.21], [-6.5, 1.25, 21.11], [-8.65, 2.51, 21.94], [-8.65, 0.02, 23.72], [-6.65, 1.16, 25.66], [-8.88, 2.66, 26.2], [-2.17, 1.26, 7.09], [-4.34, 2.51, 7.71], [-4.33, 0.0, 9.54], [-2.17, 1.25, 11.29], [-4.34, 2.5, 12.11], [-2.17, 1.25, 14.01], [-4.34, 2.5, 14.83], [-4.34, 0.0, 16.61], [-2.17, 1.25, 18.39], [-4.34, 2.5, 19.21], [-2.17, 1.25, 21.11], [-4.35, 2.51, 21.94], [-4.37, -0.03, 23.6], [-2.24, 1.17, 25.28], [-4.36, 2.24, 26.19], [-4.34, 5.01, 7.09], [-6.5, 6.26, 7.71], [-6.5, 3.76, 9.54], [-4.34, 5.01, 11.29], [-6.5, 6.26, 12.11], [-4.34, 5.01, 14.01], [-6.5, 6.26, 14.83], [-6.5, 3.75, 16.61], [-4.34, 5.01, 18.39], [-6.5, 6.26, 19.21], [-4.34, 5.01, 21.11], [-6.51, 6.24, 21.94], [-6.5, 3.75, 23.79], [-4.17, 4.93, 25.64], [-6.25, 6.37, 26.18], [-8.67, 5.01, 7.09], [-8.67, -5.0, 7.71], [-8.67, -7.5, 9.54], [-8.67, 5.01, 11.29], [-8.67, -5.01, 12.11], [-8.67, 5.01, 14.01], [-8.67, -5.01, 14.83], [0.0, 0.0, 16.61], [-8.67, 5.01, 18.39], [-8.67, -5.01, 19.21], [-8.67, 5.01, 21.11], [-8.67, -4.98, 21.94], [-0.0, 0.04, 23.6], [-8.66, 5.17, 25.63], [-8.87, -5.12, 26.22], [-8.67, -2.5, 7.09], [-2.17, 6.26, 7.71], [-2.16, 3.76, 9.54], [-8.67, -2.5, 11.29], [-2.17, 6.26, 12.11], [-8.67, -2.5, 14.01], [-2.17, 6.26, 14.83], [-2.17, 3.75, 16.61], [-8.67, -2.5, 18.39], [-2.17, 6.26, 19.21], [-8.67, -2.5, 21.11], [-2.15, 6.25, 21.94], [-2.19, 3.76, 23.72], [-8.67, -2.52, 25.99], [-2.14, 6.49, 26.21], [-2.17, 8.77, 7.09], [-2.17, -1.25, 7.71], [-4.33, 7.51, 9.54], [-2.17, 8.76, 11.29], [-2.17, -1.25, 12.11], [-2.17, 8.76, 14.01], [-2.17, -1.25, 14.83], [-4.34, 7.51, 16.61], [-2.17, 8.76, 18.39], [-2.17, -1.25, 19.21], [-2.17, 8.76, 21.11], [-2.17, -1.25, 21.88], [-4.29, 7.49, 23.6], [-2.2, 8.86, 25.28], [-2.17, -1.26, 26.04], [-1.57, 2.03, 37.78], [-8.43, -6.11, 36.99], [-3.36, 2.65, 36.3], [-8.28, -6.15, 34.97], [-3.2, 2.6, 34.22], [-1.38, 1.97, 33.55], [-3.01, 2.56, 32.18], [-1.21, 1.87, 31.44], [-8.07, -6.29, 30.76], [-1.04, 1.85, 29.41], [-1.35, 3.76, 28.76], [-2.89, 2.69, 28.01], [-10.24, 3.28, 37.78], [-8.43, 2.65, 36.99], [-1.19, 0.15, 36.3], [-8.28, 2.61, 34.97], [-1.04, 0.1, 34.22], [-10.05, 3.22, 33.55], [-0.89, 0.01, 32.14], [-9.91, 3.1, 31.46], [-8.05, 2.49, 30.91], [-9.79, 2.96, 29.44], [-7.85, -6.44, 28.71], [-0.61, -0.08, 27.84], [-2.65, -1.1, 37.78], [-3.01, 9.54, 36.99], [-4.44, -0.48, 36.3], [-2.86, 9.49, 34.97], [-4.29, -0.53, 34.22], [-2.46, -1.16, 33.55], [-4.07, -0.6, 32.14], [-2.28, -1.22, 31.32], [-2.64, 9.39, 30.63], [-2.21, -1.25, 29.24], [-2.42, 0.73, 28.4], [-3.97, -0.5, 27.82], [-2.65, 7.66, 37.78], [-9.51, -0.47, 36.99], [-4.44, 8.28, 36.3], [-9.36, -0.52, 34.97], [-4.29, 8.23, 34.22], [-2.46, 7.6, 33.55], [-4.11, 8.21, 32.14], [-2.29, 7.57, 31.43], [-9.12, -0.61, 30.8], [-2.24, 7.46, 29.41], [-2.49, 9.22, 28.39], [-4.1, 8.07, 27.82], [-9.15, -2.35, 37.78], [-7.35, -2.98, 36.99], [-2.28, 5.78, 36.3], [-7.2, -3.02, 34.97], [-2.12, 5.73, 34.22], [-8.97, -2.41, 33.55], [-1.92, 5.71, 32.18], [-8.77, -2.49, 31.51], [-6.95, -3.11, 30.8], [-8.66, -2.52, 29.48], [-9.05, -0.72, 28.77], [-1.92, 5.61, 28.19], [-5.9, -1.72, 37.78], [-4.09, -2.35, 36.99], [-7.69, -1.1, 36.3], [-3.94, -2.4, 34.97], [-7.54, -1.15, 34.22], [-5.72, -1.78, 33.55], [-7.33, -1.25, 32.18], [-5.49, -1.85, 31.45], [-3.71, -2.46, 30.63], [-5.44, -1.82, 29.41], [-5.68, 0.15, 28.7], [-7.17, -1.17, 28.2], [-5.9, 7.04, 37.78], [-4.09, 6.41, 36.99], [-5.53, -3.61, 36.3], [-3.94, 6.37, 34.97], [-5.37, -3.65, 34.22], [-5.72, 6.98, 33.55], [-5.21, -3.72, 32.17], [-5.53, 6.98, 31.47], [-3.73, 6.33, 30.76], [-5.56, 6.97, 29.43], [-3.77, -2.46, 28.4], [-5.2, -3.88, 28.01], [-3.74, 4.53, 37.78], [-1.93, 3.91, 36.99], [-5.53, 5.16, 36.3], [-1.78, 3.86, 34.97], [-5.37, 5.11, 34.22], [-3.55, 4.48, 33.55], [-5.19, 5.09, 32.19], [-3.33, 4.46, 31.52], [-1.54, 3.78, 30.8], [-3.18, 4.49, 29.48], [-3.8, 6.25, 28.68], [-5.26, 4.98, 28.22], [-6.99, -4.85, 37.78], [-7.35, 5.78, 36.99], [-8.78, -4.23, 36.3], [-7.2, 5.74, 34.97], [-8.62, -4.28, 34.22], [-6.8, -4.91, 33.55], [-8.47, -4.36, 32.18], [-6.66, -5.0, 31.52], [-6.98, 5.67, 30.9], [-6.62, -5.02, 29.48], [-6.89, -3.11, 28.77], [-8.23, -4.5, 28.18], [-6.99, 3.91, 37.78], [-5.18, 3.28, 36.99], [-8.78, 4.53, 36.3], [-5.03, 3.24, 34.97], [-8.62, 4.48, 34.22], [-6.8, 3.85, 33.55], [-8.48, 4.39, 32.19], [-6.61, 3.78, 31.59], [-4.77, 3.18, 30.92], [-6.51, 3.74, 29.59], [-7.0, 5.58, 28.93], [-8.2, 4.18, 28.23], [-4.82, 1.4, 37.78], [-3.01, 0.78, 36.99], [-6.61, 2.03, 36.3], [-2.86, 0.73, 34.97], [-6.46, 1.98, 34.22], [-4.63, 1.35, 33.55], [-6.24, 1.89, 32.2], [-4.39, 1.27, 31.48], [-2.59, 0.65, 30.64], [-4.21, 1.31, 29.44], [-4.61, 3.27, 28.95], [-6.02, 2.06, 28.24], [-8.07, 0.78, 37.78], [-6.26, 0.15, 36.99], [-9.86, 1.4, 36.3], [-6.11, 0.11, 34.97], [-9.71, 1.35, 34.22], [-7.88, 0.72, 33.55], [-9.52, 1.26, 32.17], [-7.65, 0.61, 31.53], [-5.82, 0.02, 30.76], [-7.54, 0.5, 29.48], [-7.84, 2.36, 28.95], [-9.23, 1.15, 28.01]], "largest_force_eV_per_A": 0.058}, "run_times": ["structure search with the learned potential PET-MAD and D3 (249 atoms): 342 s on 16 vCPUs (AMD EPYC).", "r²SCAN+rVV10 potentials and edges of a bulk crystal in our DFT code (5 atoms): 8 s on 16 vCPUs (AMD EPYC).", "HSE06 band edges of a bulk crystal in our DFT code (5 atoms): 8 s on 16 vCPUs (AMD EPYC).", "r²SCAN+rVV10 relaxation of a slab in our DFT code, 3 runs (105 to 249 atoms): 56 to 867 s each on 16 vCPUs (AMD EPYC, Intel Xeon).", "r²SCAN+rVV10 single point of a slab in our DFT code (249 atoms): 428 s on 60 vCPUs (Intel Xeon).", "r²SCAN+rVV10 single point of a slab in our DFT code, 2 runs (105 to 144 atoms): 234 to 409 s each on 16 vCPUs (AMD EPYC, Intel Xeon)."]}